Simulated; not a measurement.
{"step": "cyclo[C(C)CCHCHCH]* → cyclo[CCCHCHCH]* + C*", "face": "NiAl(110)", "method": "r²SCAN+rVV10 single points in two plane-wave PAW programs, our DFT code and VASP 6.6.1 (at 600 eV, mostly on its GW or hard potentials, with real-space projectors and from a rough start in RPBE), on a saddle and the minima on its two sides, as rev-vdW-DF2 made them from a learned potential's path. They share the slab of 64 atoms, the k-mesh and the smearing. Both values are without spin, so that they can be compared. rev-vdW-DF2 found no moment at the saddle, though r²SCAN may have a lower, magnetic state. The minima needn't be the lowest states of the reactants and products, and a star marks what is adsorbed. This tests the programs, and says nothing of the functional's own error.", "bonded": {"before": "C to 2 Al and 2 Ni; C to 1 Al and 1 Ni; C to 2 Al and 1 Ni", "top": "C to 3 Al and 2 Ni; C to 2 Al and 1 Ni (×2)", "after": "C to 3 Al and 2 Ni; C to 1 Al and 1 Ni; C to 2 Al and 1 Ni"}, "top_above_the_minimum_before_it_eV": {"our DFT code": 0.882, "VASP": 0.884, "difference": "0.002 eV, 0.2% of their mean size"}, "top_above_the_minimum_after_it_eV": {"our DFT code": 0.315, "VASP": 0.314, "difference": "0.001 eV, 0.3% of their mean size"}, "run_times": ["r²SCAN+rVV10 single point on a slab in our DFT code, with a search for lower electronic states, 3 runs (73 atoms): 79 to 97 s each on 16 vCPUs (AMD EPYC)."]}